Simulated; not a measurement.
{"series": "Guests on Te's site in Bi3SbTe6 (R-3m)", "what_changes": "the guest", "about": "These values are gathered from the members' own records, and the series may have further members that aren't given here. A pair of members is compared in the methods that have both. The methods disagree on it if two put it in opposite orders, each by more than any stated margin, and it's otherwise too close to tell if one is within that margin. Signs are counted likewise. A percentage is null where the mean size is within the margin. Agreement between methods doesn't show that they're right.", "quantities": [{"quantity": "the donor level, at which it stops being positive, in eV below the conduction-band bottom", "methods_and_checks": ["Each member is one guest atom in a supercell at one k-point, corrected for the cell's size, and usually by a larger cell in r²SCAN, which in narrow gaps has four. With VASP its structures were searched for in PBEsol and relaxed in r²SCAN, with rVV10 where that is named. The hybrids HSE06 and DD-RSH-CAM, in our DFT code, start mainly from those and from each other's, and r²SCAN's levels are set against HSE06's band edges, so the three aren't independent. Spin–orbit coupling is left out. Where an element has several sites, members may be on different ones. A value that isn't settled is left out, and the members' own records have further doubts. On 104 measured levels r²SCAN was 14% of the gap off on average, which passed our mark. It missed on 3d metals on a site and in Ge. On 105 measured levels HSE06 was 13% of the gap off on average, which passed our mark. It missed on 3d metals on a site, on interstitials and in Ge. On 98 measured levels DD-RSH-CAM was 16% of the gap off on average, which passed our mark. It missed on 3d metals on a site, on interstitials, in Ge, on single acceptors, on interstitial hydrogen and on 3d metals. The tests of the method as it's run here weren't blind: the calculation, and our rules for which values count, were refined after results on those cases had been seen, though nothing was fitted to them. In earlier blind tests against measurement, all three passed our mark on hydrogen and missed it on single donors, and r²SCAN passed it on 3d metals and missed it on single acceptors. A level in the gap is never negative, so the tally of signs says nothing here."], "members": [{"member": "H", "note": "It is (+1/−3) in r²SCAN+rVV10. It isn't settled in HSE06 and DD-RSH-CAM.", "r²SCAN+rVV10": 0.28}, {"member": "B", "note": "It is (+5/−3) in r²SCAN+rVV10. It is (+1/−3) in HSE06 and DD-RSH-CAM.", "r²SCAN+rVV10": 0.39, "HSE06": 0.31, "DD-RSH-CAM": 0.3}, {"member": "C", "note": "None is counted, though there may be one, in DD-RSH-CAM. It isn't settled in r²SCAN+rVV10 and HSE06."}, {"member": "N", "note": "None was found in each method."}, {"member": "O", "note": "None was found in each method."}, {"member": "F", "note": "It is (+1/−1) in each method.", "r²SCAN+rVV10": 0.15, "HSE06": 0.1, "DD-RSH-CAM": 0.08}, {"member": "Si", "note": "It is (+4/0) in each method.", "r²SCAN+rVV10": 0.57, "HSE06": 0.51, "DD-RSH-CAM": 0.49}, {"member": "P", "note": "None was found in each method."}, {"member": "S", "note": "None was found in each method."}, {"member": "Ge", "note": "It is (+4/−2) in each method.", "r²SCAN+rVV10": 0.54, "HSE06": 0.5, "DD-RSH-CAM": 0.47}, {"member": "As", "note": "None was found in each method."}, {"member": "Se", "note": "None was found in each method."}, {"member": "Br", "note": "A hydrogen-like model gives it in each method.", "r²SCAN+rVV10": 0.0, "HSE06": 0.0, "DD-RSH-CAM": 0.0}, {"member": "Sn", "note": "It is (+4/0) in each method.", "r²SCAN+rVV10": 0.5, "HSE06": 0.47, "DD-RSH-CAM": 0.45}, {"member": "I", "note": "A hydrogen-like model gives it in each method.", "r²SCAN+rVV10": 0.0, "HSE06": 0.0, "DD-RSH-CAM": 0.0}], "agreement": {"margin": 0.05, "all methods": {"on_each_member's_sign": {"agree": 5, "disagree": 0, "too_close_to_tell": 2}, "on_each_pair's_order": {"agree": 17, "disagree": 0, "too_close_to_tell": 4}}, "HSE06 against r²SCAN+rVV10": {"on_each_member's_sign": {"agree": 5, "disagree": 0, "too_close_to_tell": 2}, "on_each_pair's_order": {"agree": 17, "disagree": 0, "too_close_to_tell": 4}, "mean_difference": -0.0371, "mean_absolute_difference_as_percent_of_the_mean_size": 12.1, "mean_absolute_difference_in_changes_between_members_as_percent_of_their_mean_size": 12.1}, "DD-RSH-CAM against r²SCAN+rVV10": {"on_each_member's_sign": {"agree": 5, "disagree": 0, "too_close_to_tell": 2}, "on_each_pair's_order": {"agree": 17, "disagree": 0, "too_close_to_tell": 4}, "mean_difference": -0.0514, "mean_absolute_difference_as_percent_of_the_mean_size": 16.7, "mean_absolute_difference_in_changes_between_members_as_percent_of_their_mean_size": 14.3}}}, {"quantity": "the acceptor level, at which it turns negative, in eV above the valence-band top", "methods_and_checks": ["Each member is one guest atom in a supercell at one k-point, corrected for the cell's size, and usually by a larger cell in r²SCAN, which in narrow gaps has four. With VASP its structures were searched for in PBEsol and relaxed in r²SCAN, with rVV10 where that is named. The hybrids HSE06 and DD-RSH-CAM, in our DFT code, start mainly from those and from each other's, and r²SCAN's levels are set against HSE06's band edges, so the three aren't independent. Spin–orbit coupling is left out. Where an element has several sites, members may be on different ones. A value that isn't settled is left out, and the members' own records have further doubts. On 104 measured levels r²SCAN was 14% of the gap off on average, which passed our mark. It missed on 3d metals on a site and in Ge. On 105 measured levels HSE06 was 13% of the gap off on average, which passed our mark. It missed on 3d metals on a site, on interstitials and in Ge. On 98 measured levels DD-RSH-CAM was 16% of the gap off on average, which passed our mark. It missed on 3d metals on a site, on interstitials, in Ge, on single acceptors, on interstitial hydrogen and on 3d metals. The tests of the method as it's run here weren't blind: the calculation, and our rules for which values count, were refined after results on those cases had been seen, though nothing was fitted to them. In earlier blind tests against measurement, all three passed our mark on hydrogen and missed it on single donors, and r²SCAN passed it on 3d metals and missed it on single acceptors. A level in the gap is never negative, so the tally of signs says nothing here."], "members": [{"member": "H", "note": "It is (+1/−3) in r²SCAN+rVV10. It isn't settled in HSE06 and DD-RSH-CAM.", "r²SCAN+rVV10": 0.41}, {"member": "B", "note": "It is (+5/−3) in r²SCAN+rVV10. It is (+1/−3) in HSE06 and DD-RSH-CAM.", "r²SCAN+rVV10": 0.31, "HSE06": 0.41, "DD-RSH-CAM": 0.26}, {"member": "N", "note": "A hydrogen-like model gives it in each method.", "r²SCAN+rVV10": 0.0, "HSE06": 0.0, "DD-RSH-CAM": 0.0}, {"member": "O", "note": "None was found in each method."}, {"member": "F", "note": "It is (+1/−1) in each method.", "r²SCAN+rVV10": 0.55, "HSE06": 0.62, "DD-RSH-CAM": 0.48}, {"member": "Si", "note": "It is (0/−2) in each method.", "r²SCAN+rVV10": 0.28, "HSE06": 0.36, "DD-RSH-CAM": 0.21}, {"member": "P", "note": "A hydrogen-like model gives it in each method.", "r²SCAN+rVV10": 0.0, "HSE06": 0.0, "DD-RSH-CAM": 0.0}, {"member": "S", "note": "None was found in each method."}, {"member": "Ge", "note": "It is (+4/−2) in each method.", "r²SCAN+rVV10": 0.16, "HSE06": 0.22, "DD-RSH-CAM": 0.09}, {"member": "As", "note": "A hydrogen-like model gives it in each method.", "r²SCAN+rVV10": 0.0, "HSE06": 0.0, "DD-RSH-CAM": 0.0}, {"member": "Se", "note": "None was found in each method."}, {"member": "Br", "note": "None is counted, though there may be one, in each method."}, {"member": "Sn", "note": "It is (0/−2) in each method.", "r²SCAN+rVV10": 0.26, "HSE06": 0.31, "DD-RSH-CAM": 0.18}, {"member": "I", "note": "None is counted, though there may be one, in each method."}], "agreement": {"margin": 0.05, "all methods": {"on_each_member's_sign": {"agree": 5, "disagree": 0, "too_close_to_tell": 3}, "on_each_pair's_order": {"agree": 22, "disagree": 0, "too_close_to_tell": 6}}, "HSE06 against r²SCAN+rVV10": {"on_each_member's_sign": {"agree": 5, "disagree": 0, "too_close_to_tell": 3}, "on_each_pair's_order": {"agree": 22, "disagree": 0, "too_close_to_tell": 6}, "mean_difference": 0.045, "mean_absolute_difference_as_percent_of_the_mean_size": 23.1, "mean_absolute_difference_in_changes_between_members_as_percent_of_their_mean_size": 20.8}, "DD-RSH-CAM against r²SCAN+rVV10": {"on_each_member's_sign": {"agree": 5, "disagree": 0, "too_close_to_tell": 3}, "on_each_pair's_order": {"agree": 22, "disagree": 0, "too_close_to_tell": 6}, "mean_difference": -0.0425, "mean_absolute_difference_as_percent_of_the_mean_size": 21.8, "mean_absolute_difference_in_changes_between_members_as_percent_of_their_mean_size": 18.0}}}, {"quantity": "formation energy from the elements at 0 K, with the Fermi level in mid-gap, in eV", "methods_and_checks": ["The guest comes from its element at 0 K, and any atom that it replaces returns to its own, so no compound limits their chemical potentials. The Fermi level is in the middle of HSE06's gap, and each method has its own lowest charge there. The elements have r²SCAN's structures and magnetic orders in each method, but for weak moments and moves worth under 0.05 eV, and any change that r²SCAN found in a larger supercell is added in each. Unless it's noted otherwise, the r²SCAN and rev-vdW-DF2 values are VASP's, shifted by our DFT code's difference from it on single points in r²SCAN. The HSE06 value comes from the same code and supercells as its levels, with no dispersion forces. The rev-vdW-DF2 value comes from single points in VASP on r²SCAN's structures and spins, at each charge within 0.5 eV of the lowest in r²SCAN. HSE06's and rev-vdW-DF2's formation energies haven't been checked against measurements."], "members": [{"member": "H", "r²SCAN+rVV10": 1.9, "rev-vdW-DF2": 1.84}, {"member": "B", "note": "The charge in mid-gap is −3 in r²SCAN+rVV10, +5 in HSE06, −3 in rev-vdW-DF2.", "r²SCAN+rVV10": 4.14, "HSE06": 3.88, "rev-vdW-DF2": 3.94}, {"member": "C", "r²SCAN+rVV10": 4.72, "rev-vdW-DF2": 4.57}, {"member": "N", "r²SCAN+rVV10": 2.53, "HSE06": 2.77, "rev-vdW-DF2": 2.43}, {"member": "O", "r²SCAN+rVV10": -0.61, "HSE06": -0.41, "rev-vdW-DF2": -0.73}, {"member": "F", "r²SCAN+rVV10": -1.96, "HSE06": -1.94, "rev-vdW-DF2": -1.91}, {"member": "Si", "r²SCAN+rVV10": 2.27, "HSE06": 2.24, "rev-vdW-DF2": 1.96}, {"member": "P", "r²SCAN+rVV10": 1.04, "HSE06": 1.04, "rev-vdW-DF2": 0.92}, {"member": "S", "r²SCAN+rVV10": -0.01, "HSE06": 0.04, "rev-vdW-DF2": -0.06}, {"member": "Ge", "r²SCAN+rVV10": 1.7, "HSE06": 1.65, "rev-vdW-DF2": 1.34}, {"member": "As", "r²SCAN+rVV10": 0.7, "HSE06": 0.71, "rev-vdW-DF2": 0.59}, {"member": "Se", "r²SCAN+rVV10": -0.27, "HSE06": -0.23, "rev-vdW-DF2": -0.26}, {"member": "Br", "r²SCAN+rVV10": -0.61, "HSE06": -0.59, "rev-vdW-DF2": -0.55}, {"member": "Sn", "r²SCAN+rVV10": 1.36, "HSE06": 1.35, "rev-vdW-DF2": 1.1}, {"member": "I", "r²SCAN+rVV10": -0.09, "HSE06": -0.08, "rev-vdW-DF2": -0.1}], "agreement": {"margin": 0.1, "all methods": {"on_each_member's_sign": {"agree": 13, "disagree": 0, "too_close_to_tell": 2}, "on_each_pair's_order": {"agree": 103, "disagree": 1, "too_close_to_tell": 1}}, "rev-vdW-DF2 against r²SCAN+rVV10": {"on_each_member's_sign": {"agree": 13, "disagree": 0, "too_close_to_tell": 2}, "on_each_pair's_order": {"agree": 103, "disagree": 0, "too_close_to_tell": 2}, "mean_difference": -0.115, "mean_absolute_difference_as_percent_of_the_mean_size": 8.2, "mean_absolute_difference_in_changes_between_members_as_percent_of_their_mean_size": 6.9}, "HSE06 against r²SCAN+rVV10": {"on_each_member's_sign": {"agree": 11, "disagree": 0, "too_close_to_tell": 2}, "on_each_pair's_order": {"agree": 76, "disagree": 0, "too_close_to_tell": 2}, "mean_difference": 0.0185, "mean_absolute_difference_as_percent_of_the_mean_size": 5.4, "mean_absolute_difference_in_changes_between_members_as_percent_of_their_mean_size": 6.5}}}, {"quantity": "its charge with the Fermi level in mid-gap", "methods_and_checks": ["Each member is one guest atom in a supercell at one k-point, corrected for the cell's size, and usually by a larger cell in r²SCAN, which in narrow gaps has four. With VASP its structures were searched for in PBEsol and relaxed in r²SCAN, with rVV10 where that is named. The hybrids HSE06 and DD-RSH-CAM, in our DFT code, start mainly from those and from each other's, and r²SCAN's levels are set against HSE06's band edges, so the three aren't independent. Spin–orbit coupling is left out. Where an element has several sites, members may be on different ones. A value that isn't settled is left out, and the members' own records have further doubts. On 104 measured levels r²SCAN was 14% of the gap off on average, which passed our mark. It missed on 3d metals on a site and in Ge. On 105 measured levels HSE06 was 13% of the gap off on average, which passed our mark. It missed on 3d metals on a site, on interstitials and in Ge. On 98 measured levels DD-RSH-CAM was 16% of the gap off on average, which passed our mark. It missed on 3d metals on a site, on interstitials, in Ge, on single acceptors, on interstitial hydrogen and on 3d metals. The tests of the method as it's run here weren't blind: the calculation, and our rules for which values count, were refined after results on those cases had been seen, though nothing was fitted to them. In earlier blind tests against measurement, all three passed our mark on hydrogen and missed it on single donors, and r²SCAN passed it on 3d metals and missed it on single acceptors. In the tallies, a charge of 0 or two equal charges count as too close to tell."], "members": [{"member": "H", "r²SCAN+rVV10": 1.0}, {"member": "B", "r²SCAN+rVV10": -3.0, "HSE06": 5.0, "DD-RSH-CAM": -3.0}, {"member": "C", "r²SCAN+rVV10": -2.0, "DD-RSH-CAM": -2.0}, {"member": "N", "r²SCAN+rVV10": -1.0, "HSE06": -1.0, "DD-RSH-CAM": -1.0}, {"member": "O", "r²SCAN+rVV10": 0.0, "HSE06": 0.0, "DD-RSH-CAM": 0.0}, {"member": "F", "r²SCAN+rVV10": 1.0, "HSE06": 1.0, "DD-RSH-CAM": 1.0}, {"member": "Si", "r²SCAN+rVV10": -2.0, "HSE06": -2.0, "DD-RSH-CAM": -2.0}, {"member": "P", "r²SCAN+rVV10": -1.0, "HSE06": -1.0, "DD-RSH-CAM": -1.0}, {"member": "S", "r²SCAN+rVV10": 0.0, "HSE06": 0.0, "DD-RSH-CAM": 0.0}, {"member": "Ge", "r²SCAN+rVV10": -2.0, "HSE06": -2.0, "DD-RSH-CAM": -2.0}, {"member": "As", "r²SCAN+rVV10": -1.0, "HSE06": -1.0, "DD-RSH-CAM": -1.0}, {"member": "Se", "r²SCAN+rVV10": 0.0, "HSE06": 0.0, "DD-RSH-CAM": 0.0}, {"member": "Br", "r²SCAN+rVV10": 1.0, "HSE06": 1.0, "DD-RSH-CAM": 1.0}, {"member": "Sn", "r²SCAN+rVV10": -2.0, "HSE06": -2.0, "DD-RSH-CAM": -2.0}, {"member": "I", "r²SCAN+rVV10": 1.0, "HSE06": 1.0, "DD-RSH-CAM": 1.0}], "agreement": {"all methods": {"on_each_member's_sign": {"agree": 10, "disagree": 1, "too_close_to_tell": 3}, "on_each_pair's_order": {"agree": 64, "disagree": 12, "too_close_to_tell": 15}}, "DD-RSH-CAM against r²SCAN+rVV10": {"on_each_member's_sign": {"agree": 11, "disagree": 0, "too_close_to_tell": 3}, "on_each_pair's_order": {"agree": 76, "disagree": 0, "too_close_to_tell": 15}, "mean_difference": 0.0, "mean_absolute_difference_as_percent_of_the_mean_size": 0.0, "mean_absolute_difference_in_changes_between_members_as_percent_of_their_mean_size": 0.0}, "HSE06 against r²SCAN+rVV10": {"on_each_member's_sign": {"agree": 9, "disagree": 1, "too_close_to_tell": 3}, "on_each_pair's_order": {"agree": 54, "disagree": 12, "too_close_to_tell": 12}, "mean_difference": 0.615, "mean_absolute_difference_as_percent_of_the_mean_size": 53.3, "mean_absolute_difference_in_changes_between_members_as_percent_of_their_mean_size": 80.0}}}, {"quantity": "the distance from the guest to its nearest atom at that charge, in Å", "methods_and_checks": ["It is VASP's, in the first supercell, after a search in PBEsol, and wasn't checked against measurement. Each functional relaxes from the last one's structure, and stops once it's predicted to gain under 8 meV more (16 in r²SCAN, after its first step), so distances may be a few hundredths of an Å off its own minimum, or still the last one's."], "members": [{"member": "H", "r²SCAN+rVV10": 1.93}, {"member": "B", "r²SCAN+rVV10": 2.71}, {"member": "C", "r²SCAN+rVV10": 2.25}, {"member": "N", "r²SCAN+rVV10": 2.24}, {"member": "O", "r²SCAN+rVV10": 2.31}, {"member": "F", "r²SCAN+rVV10": 2.48}, {"member": "Si", "r²SCAN+rVV10": 2.82}, {"member": "P", "r²SCAN+rVV10": 2.72}, {"member": "S", "r²SCAN+rVV10": 2.75}, {"member": "Ge", "r²SCAN+rVV10": 2.89}, {"member": "As", "r²SCAN+rVV10": 2.83}, {"member": "Se", "r²SCAN+rVV10": 3.15}, {"member": "Br", "r²SCAN+rVV10": 3.32}, {"member": "Sn", "r²SCAN+rVV10": 3.08}, {"member": "I", "r²SCAN+rVV10": 3.38}]}]}